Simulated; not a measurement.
{"property": "local vibrational modes of a defect", "host": "monoclinic ZrO₂", "formula": "ZrO2", "defect": "Al on a site of Zr paired with C on a site of O", "symbol": "Al_Zr–C_O", "charge": "+3", "space_group_of_the_host": "P2_1/c", "series": ["Local modes of C on a site of O paired with another defect, in monoclinic ZrO₂", "Local modes of Al_Zr–C_O in monoclinic ZrO₂, by charge", "Local modes of Al_Zr–C_O(+3) across hosts"], "method": "Every value is calculated by DFT, and not measured, in the plane-wave PAW program VASP 6.6.1, and is in the meta-GGA r²SCAN unless it's under another method's name. The cell has 72 sites, on the lattice of r²SCAN in our DFT code, with one mean-value k-point, a cutoff of 500 eV and the PAW files Al, C_GW_new, O_GW_new and Zr_sv_GW. Its charge has a uniform background, and its forces no correction for that. Each run began with a rough one in PBEsol, from neutral atoms, whose mismatch in charge can set off a BRMIX warning there. The form and spin that it starts from were the lowest at this charge in HSE06, in a search of many sites, shapes and spins in our DFT code, on an earlier build, in which this charge is stable for some Fermi levels. That leaves out states whose carrier spreads into the host's bands. Such a search misses a lower form in about 4% of cases. r²SCAN relaxed that start, and moved each light atom (C#2 and Al#1) by ±0.02 Å along three axes. The other force constants began as the perfect supercell's in r²SCAN, with guessed springs for new bonds. Those that a local mode needs were then calculated, by further moves along it, until at least 95% of it lay along calculated moves. That analysis is by our own code. To compare methods, the screened hybrid HSE06 and the GGAs PBEsol and RPBE were each set to relax the defect in that cell, and to move it there along the highest of those modes, up to three (only the highest of a degenerate set), allowing for a small change in their shape. All keep that one lattice. Each method's own would change its values. There is no dispersion term, spin–orbit coupling, temperature or zero-point expansion of the lattice.", "lab_check": "For modes of heavier atoms, r²SCAN passed a check against 45 measured lines in semiconductors, with none in an oxide. It found no mode for one. Its harmonic values of the rest were 2.0% off on average and 9% at worst, and its changes between defects in one host were 8% off, with the right sign in 269 of the 270 that were over 3%. HSE06 was about 2% off, and PBEsol and RPBE 3 to 4% too low. Over both H and heavier atoms, 45 isotope shifts were 4.6% off. Most of the measured lines were read in abstracts, reviews and tables, and no mode in a gap of the host's bands was among them.", "known_error": "In 95 defects in oxides, nitrides and other crystals with wide gaps, a cell of about twice this size changed local modes by 0.5% on average and 2.6% at most, but for one that relaxed otherwise. A 2×2×2 k-mesh changed those of about 120 defects by 0.2% on average and 3% at most. Harder PAW files at 950 eV changed 115 defects' modes by 0.5% on average and 7% at most. Moving every atom changed three defects' by at most 0.2%. A mode near a band's edge can count as local in one cell and not in another, and one can be missed if it's weakly localised, above all in a gap, or if it lies mostly on a displaced neighbour. Under 1,000 cm⁻¹ HSE06's values, which come from its forces, are now and then rough. ", "definitions": "A local mode here lies outside the perfect crystal's phonon bands (over 1% above their top, or in a gap and 2.5% clear of them), and has at least 30% of its kinetic energy on the light atoms and their neighbours. The defect's other atoms may have modes of their own, which are given apart, and only where they were calculated and lie over 2% above the bands. The point group is that of the atoms within about 3 Å of the defect, to 0.05 Å. Modes that it makes degenerate are given as one, at their mean, since the cell's shape and its k-points can split them, and can lower the point group too. Wavenumbers are harmonic unless they're called anharmonic, and are for each element's commonest isotope. Whether a mode shows in infrared absorption or Raman scattering isn't calculated. A light atom's force constants and own wavenumbers are with every other atom held, along its three principal axes, and aren't lines of a spectrum. Its quartiles are those of the wavenumbers among which its kinetic energy along that axis is shared once all atoms move. Inside the host's bands these are rough, since they rest mostly on the perfect crystal's force constants, and are no sharp lines. A small v is a vacancy.", "structure_in_r²SCAN": {"shape": "One Al lies 0.91 Å from a 7-fold site of Zr, with 4 O at 1.81 to 1.91 Å and 1 C at 1.93 Å. One C lies between the sites, with 2 O at 1.27 to 1.31 Å and 1 Al at 1.93 Å. A 3-fold site of O is empty, 2.79 Å from the Al and 2.03 Å from the C. Those two atoms are 1.93 Å apart.", "point_group": "C1", "atoms_Å": {"Al#1": "0.000 0.000 0.000", "C#2": "-1.661 -0.896 -0.414", "O#3": "-2.211 -1.626 0.462", "O#4": "-1.964 -1.106 -1.671", "O#5": "-0.089 1.297 1.254", "O#6": "0.750 -1.278 -1.149", "O#7": "0.264 1.336 -1.301", "O#8": "0.312 -1.202 1.452"}, "largest_force_left_eV/Å": 0.007}, "electrons_in_r²SCAN": {"net_spin_μB": 0, "least_gap_within_one_spin_at_the_k_point_eV": 3.35, "energies_of_other_net_spins_above_it_unrelaxed_eV": {"2 μB": 2.79}}, "top_of_the_host's_phonon_bands_in_r²SCAN": "806 cm⁻¹, from the force constants of a perfect cell of 144 sites. Those lack the long-range field of the longest longitudinal optical waves, which may lie higher, or in a gap. Without that field a gap among the optical bands can also close, and a mode in it then isn't listed.", "local_modes": [{"r²SCAN_wavenumber_cm⁻¹": 1474, "degeneracy": 1, "lies": "83% above the host's phonon bands", "motion": "It mainly stretches O#3–C#2.", "shares_of_its_kinetic_energy": {"C#2": 0.61, "O#3": 0.37}, "moves_for_a_longest_of_1": {"Al#1": "-0.06 -0.03 -0.02", "C#2": "0.62 0.68 -0.38", "O#3": "-0.34 -0.42 0.41", "O#4": "-0.06 -0.05 -0.11"}, "changes_of_bonds_with_those_moves": {"C#2–O#3": 1.6, "Al#1–C#2": -0.85}, "isotopes_in_r²SCAN": [{"change": "¹³C in place of ¹²C at C#2", "wavenumber_cm⁻¹": 1439, "shift_cm⁻¹": -34.6}, {"change": "¹⁸O in place of ¹⁶O at O#3", "wavenumber_cm⁻¹": 1444, "shift_cm⁻¹": -29.9}], "by_method_cm⁻¹": {"r²SCAN": 1474, "HSE06": 1525, "PBEsol": 1446, "RPBE": 1447}, "methods'_range_as_%_of_their_mean": 5.4}, {"r²SCAN_wavenumber_cm⁻¹": 1286, "degeneracy": 1, "lies": "60% above the host's phonon bands", "motion": "It mainly stretches O#4–C#2.", "shares_of_its_kinetic_energy": {"C#2": 0.67, "O#4": 0.3}, "moves_for_a_longest_of_1": {"Al#1": "-0.07 -0.04 0.00", "C#2": "0.32 0.18 0.93", "O#3": "0.01 0.02 -0.12", "O#4": "-0.19 -0.14 -0.53"}, "changes_of_bonds_with_those_moves": {"C#2–O#3": -0.5, "C#2–O#4": 1.57, "Al#1–C#2": -0.63}, "isotopes_in_r²SCAN": [{"change": "¹³C in place of ¹²C at C#2", "wavenumber_cm⁻¹": 1253, "shift_cm⁻¹": -33.5}, {"change": "¹⁸O in place of ¹⁶O at O#4", "wavenumber_cm⁻¹": 1265, "shift_cm⁻¹": -21.2}], "by_method_cm⁻¹": {"r²SCAN": 1286, "HSE06": 1343, "PBEsol": 1276, "RPBE": 1258}, "methods'_range_as_%_of_their_mean": 6.6}, {"r²SCAN_wavenumber_cm⁻¹": 828, "degeneracy": 1, "lies": "3% above the host's phonon bands, but so near them that the longest longitudinal optical waves, which the cell lacks, may reach it", "shares_of_its_kinetic_energy": {"O#4": 0.34, "O#3": 0.33, "C#2": 0.2, "Al#1": 0.09}, "moves_for_a_longest_of_1": {"Al#1": "0.29 0.24 0.13", "C#2": "-0.80 -0.36 -0.09", "O#3": "0.00 -0.24 0.97", "O#4": "0.10 0.22 -0.97", "O#5": "-0.03 -0.11 -0.09", "O#6": "0.02 -0.06 -0.05", "O#8": "-0.03 -0.04 0.01"}, "changes_of_bonds_with_those_moves": {"C#2–O#3": 0.31, "C#2–O#4": 0.55, "Al#1–C#2": 1.26, "Al#1–O#5": -0.39, "Al#1–O#6": 0.21, "Al#1–O#7": -0.14}, "isotopes_in_r²SCAN": [{"change": "¹³C in place of ¹²C at C#2", "wavenumber_cm⁻¹": 821, "shift_cm⁻¹": -6.6}], "by_method_cm⁻¹": {"r²SCAN": 828, "HSE06": 838, "PBEsol": 802, "RPBE": 806}, "methods'_range_as_%_of_their_mean": 4.5}], "light_atoms_in_r²SCAN": [{"atom": "C#2", "neighbours_Å": {"O#3": 1.266, "O#4": 1.31, "Al#1": 1.932}, "principal_axes": [{"axis": "0.66 0.68 -0.33", "force_constant_eV/Å²": 64.0, "own_wavenumber_cm⁻¹": 1204, "quartiles_cm⁻¹": [720, 1470, 1470]}, {"axis": "-0.32 -0.15 -0.94", "force_constant_eV/Å²": 51.5, "own_wavenumber_cm⁻¹": 1081, "quartiles_cm⁻¹": [410, 1290, 1290]}, {"axis": "0.69 -0.72 -0.11", "force_constant_eV/Å²": 12.1, "own_wavenumber_cm⁻¹": 523, "quartiles_cm⁻¹": [470, 540, 580]}]}, {"atom": "Al#1", "neighbours_Å": {"O#5": 1.806, "O#6": 1.875, "O#7": 1.883, "O#8": 1.911, "C#2": 1.932}, "principal_axes": [{"axis": "-0.46 -0.76 -0.46", "force_constant_eV/Å²": 32.2, "own_wavenumber_cm⁻¹": 569, "quartiles_cm⁻¹": [410, 540, 670]}, {"axis": "-0.59 -0.12 0.80", "force_constant_eV/Å²": 20.1, "own_wavenumber_cm⁻¹": 450, "quartiles_cm⁻¹": [310, 410, 520]}, {"axis": "-0.66 0.64 -0.39", "force_constant_eV/Å²": 15.7, "own_wavenumber_cm⁻¹": 398, "quartiles_cm⁻¹": [240, 380, 450]}]}], "bonds_by_method_Å": {"mean from C#2 to O#3 and O#4": {"r²SCAN": 1.288, "HSE06": 1.281, "PBEsol": 1.293, "RPBE": 1.297}, "mean from Al#1 to O#5 and O#6": {"r²SCAN": 1.841, "HSE06": 1.841, "PBEsol": 1.854, "RPBE": 1.853}}, "host_crystal": {"primitive_cell_Å": ["5.1534 0.0000 -0.0098", "0.0000 5.2249 0.0000", "-0.8617 0.0000 5.2606"], "supercell_matrices": {"72 sites": [[-1, 1, 1], [-1, -1, 1], [1, 0, 2]]}}, "run_times": ["r²SCAN relaxation, force constants and local modes, in VASP, in the small cell (72 atoms): 3,374 s on 16 vCPUs (AMD EPYC).", "HSE06 relaxation and displacements, in VASP, in the small cell (72 atoms): 4,191 s on 32 vCPUs (AMD EPYC).", "PBEsol relaxation and displacements, in VASP, in the small cell (72 atoms): 717 s on 16 vCPUs (Intel Xeon).", "RPBE relaxation and displacements, in VASP, in the small cell (72 atoms): 920 s on 16 vCPUs (AMD EPYC).", "r²SCAN single point at another spin, in VASP, in the small cell (72 atoms): 258 s on 16 vCPUs (AMD EPYC)."]}